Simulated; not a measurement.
{"title": "Ordered monolayers of R–COOH (R = butyl) on bare AlN(10-10)", "method": "Plane-wave PAW DFT in VASP 6.6.1, at 0 K with no vibrations. rev-vdW-DF2 relaxed the structures, and r²SCAN+rVV10, optB88-vdW and BEEF-vdW are single points on those. The three vdW-DFs use VASP's recommended PAW datasets at 500 eV, and r²SCAN+rVV10 harder ones at 600 eV. The single points have real-space projectors, a dipole correction and on a metal a finer mesh of k-points than the relaxations. Smearing is Gaussian, of 0.15 eV on a metal and otherwise 0.03, and energies are extrapolated to none. At each density, rigid molecules with extended chains were packed from random starts, the learned potential PET-MAD-S with D3 relaxed and varied the best of those, and DFT relaxed the lowest few. The free molecule is the lowest of up to four conformers, with its chain extended. A second search on the potential began from the lowest arrangements of the heads and their protons that it had found with ethyl tails.", "known_errors": "This kind of calculation missed our marks against measured monolayers, each of which was compared at its measured density, or else at the one with the lowest energy per molecule. For 33 layers the change of work function was off by 0.5 to 0.6 eV (69 to 87%, by the functional), mostly too negative, which is about as poor as guessing one value. Only 8 of those were measured from a clean face, and there rev-vdW-DF2 was off by 0.4 eV (56%). The tilts of 22 were off by 23° (109%), mostly too large. The thicknesses of 13 were off by 18%, and the densities of 18 by 19%, both mostly too small. The energies are unchecked. A second, harder search of 55 random layers found a packing over 0.1 eV lower for 3 of them, by up to 0.3 eV (16%). It moved their changes of work function, which depend strongly on the packing, by about 0.14 eV (12%) on average, and by up to 1.6 eV. Finer k-points moved 16 layers' energies by at most 0.02 eV (0.3% on average). The layer is a perfect crystal with at most three molecules in its cell, on a flat face. So small a cell can space the heads unevenly, which overstates a layer's crowding. A real layer has disordered chains, domains and pinholes, and may rebuild the face, as thiolates do on Cu, Ag and Au by binding adatoms. The search started from the stated form of the head, with acidic protons free to move, so another form may be lower. No barrier to forming the layer, or to its falling apart, was calculated. The energies leave out the entropy that a gas loses on binding, and any solvent, so they don't by themselves say which density forms. ", "face": {"name": "bare AlN(10-10)", "made": "The slab was cut from the bulk crystal, with 4 bilayers and a bare, relaxed back. The lowest 2 are held. It keeps the lattice constants of r²SCAN+rVV10, and was relaxed again in each layer's own cell."}, "molecule": {"formula": "C₅H₁₀O₂", "smiles": "OC(=O)CCCC", "R": "butyl"}, "equation": "R–COOH → RCOO* + H*", "notation": "* marks what is on the face, and a negative energy is downhill from the clean face and the gas. The H* is on one of the face's anions. A tilt is from the face's normal, and the thickness runs from the clean face's highest atom to each molecule's highest, both other than H, and is averaged over the cell's molecules. The change of work function is that of the vacuum level over the face, against that under the slab. It leaves out band bending.", "layers": [{"molecules_per_nm²": 4.32, "area_per_molecule_Å²": 23.2, "molecules_in_the_cell": 2, "k_points": "2×3", "energy_of_the_equation_per_molecule_eV": {"rev-vdW-DF2": -4.23, "r²SCAN+rVV10": -4.48, "optB88-vdW": -4.48, "BEEF-vdW": -4.07}, "energy_per_area_in_rev-vdW-DF2_eV_per_nm²": -18.3, "change_of_work_function_eV": {"rev-vdW-DF2": -0.82, "r²SCAN+rVV10": -0.8, "optB88-vdW": -0.81, "BEEF-vdW": -0.68}, "tilt_of_each_tail_degrees": [40, 23], "thickness_Å": 7.0, "gauche_bonds_within_the_cell's_tails": 0, "each_molecule's_bonds_to_the_face_Å": ["O–Al 1.85, O–Al 1.88", "O–Al 1.80"], "packings_relaxed_with_the_potential": 464, "DFT's_other_packings_above_it_eV_per_molecule": [0.01, 0.01]}, {"molecules_per_nm²": 3.24, "area_per_molecule_Å²": 30.9, "molecules_in_the_cell": 1, "k_points": "3×3", "energy_of_the_equation_per_molecule_eV": {"rev-vdW-DF2": -4.81, "r²SCAN+rVV10": -5.11, "optB88-vdW": -5.06, "BEEF-vdW": -4.56}, "energy_per_area_in_rev-vdW-DF2_eV_per_nm²": -15.6, "change_of_work_function_eV": {"rev-vdW-DF2": -1.5, "r²SCAN+rVV10": -1.5, "optB88-vdW": -1.5, "BEEF-vdW": -1.41}, "tilt_of_each_tail_degrees": [60], "thickness_Å": 5.1, "gauche_bonds_within_the_cell's_tails": 0, "each_molecule's_bonds_to_the_face_Å": ["O–Al 1.85, O–Al 1.92"], "packings_relaxed_with_the_potential": 207, "DFT's_other_packings_above_it_eV_per_molecule": [0.03, 0.06]}, {"molecules_per_nm²": 2.59, "area_per_molecule_Å²": 38.6, "molecules_in_the_cell": 2, "k_points": "2×3", "energy_of_the_equation_per_molecule_eV": {"rev-vdW-DF2": -4.81, "r²SCAN+rVV10": -5.11, "optB88-vdW": -5.05, "BEEF-vdW": -4.56}, "energy_per_area_in_rev-vdW-DF2_eV_per_nm²": -12.5, "change_of_work_function_eV": {"rev-vdW-DF2": -1.61, "r²SCAN+rVV10": -1.63, "optB88-vdW": -1.61, "BEEF-vdW": -1.53}, "tilt_of_each_tail_degrees": [100, 65], "thickness_Å": 4.8, "gauche_bonds_within_the_cell's_tails": 0, "each_molecule's_bonds_to_the_face_Å": ["O–Al 1.85, O–Al 1.91", "O–Al 1.86, O–Al 1.89"], "packings_relaxed_with_the_potential": 453, "DFT's_other_packings_above_it_eV_per_molecule": [0.03, 0.09]}], "between_the_densities": {"molecules_per_nm²_with_the_lowest_energy_per_molecule": {"rev-vdW-DF2": 2.59, "r²SCAN+rVV10": 3.24, "optB88-vdW": 3.24, "BEEF-vdW": 2.59}, "one_density_is_within_0.05_eV_of_the_lowest_in_every_method": true, "energy_of_each_added_molecule_eV": {"from 2.59 to 3.24 per nm²": {"rev-vdW-DF2": -4.8, "r²SCAN+rVV10": -5.1, "optB88-vdW": -5.1, "BEEF-vdW": -4.6}, "from 3.24 to 4.32 per nm²": {"rev-vdW-DF2": -2.5, "r²SCAN+rVV10": -2.6, "optB88-vdW": -2.8, "BEEF-vdW": -2.6}}, "note": "An added molecule's energy is a small difference between two layers, which magnifies their errors several times."}, "structure_of_one_layer": {"molecules_per_nm²": 4.32, "cell_Å": [[-7.818, 1.462, 0.0], [-0.395, -5.849, 0.0], [0.0, 0.0, 36.0]], "atoms_Å": ["Al -1.43 -0.61 1.20 held", "N -2.65 -4.92 1.00 held", "Al -1.56 -3.67 1.76 held", "N -2.45 -2.00 1.84 held", "Al -0.40 -5.83 3.68 held", "N -1.29 -4.17 3.64 held", "Al -0.20 -2.92 4.51 held", "N -1.09 -1.24 4.53 held", "Al -6.85 -3.65 6.35", "N -7.75 -1.97 6.33", "Al -1.56 -3.66 7.24", "N -2.47 -1.97 7.26", "Al -7.77 1.49 9.06", "N -1.29 -4.16 9.08", "Al -0.14 -2.93 9.91", "N -3.82 -2.72 9.91", "Al -6.91 -3.54 1.20 held", "N -7.73 -1.99 1.00 held", "Al -6.64 -0.75 1.76 held", "N -7.53 0.93 1.84 held", "Al -5.49 -2.90 3.68 held", "N -6.37 -1.24 3.64 held", "Al -5.28 0.00 4.51 held", "N -6.57 -4.17 4.53 held", "Al -4.11 -2.18 6.34", "N -5.00 -0.50 6.33", "Al -6.65 -0.71 7.21", "N -7.56 0.96 7.23", "Al -5.52 -2.93 9.05", "N -6.36 -1.24 8.99", "Al -5.36 0.08 9.90", "N -1.08 -1.28 9.90", "Al -4.17 -2.07 1.20 held", "N -4.99 -0.53 1.00 held", "Al -3.90 0.72 1.76 held", "N -5.19 -3.46 1.84 held", "Al -2.75 -1.44 3.68 held", "N -3.64 0.22 3.64 held", "Al -2.94 -4.38 4.51 held", "N -3.83 -2.71 4.53 held", "Al -1.38 -0.72 6.34", "N -2.67 -4.89 6.34", "Al -4.32 -5.11 7.25", "N -5.19 -3.43 7.24", "Al -2.76 -1.44 9.05", "N -3.65 0.21 9.08", "Al -2.94 -4.38 9.94", "N -6.57 -4.15 9.89", "O -7.46 -1.57 11.69", "C -6.35 -1.22 12.24", "O -5.39 -0.62 11.63", "C -6.16 -1.53 13.70", "C -7.20 -2.44 14.33", "C -6.90 -2.68 15.81", "C -7.88 -3.64 16.47", "H -6.11 -0.55 14.21", "H -5.15 -1.96 13.79", "H -8.21 -2.00 14.22", "H -7.21 -3.40 13.79", "H -5.87 -3.07 15.91", "H -6.91 -1.71 16.35", "H -7.63 -3.82 17.53", "H -8.91 -3.25 16.43", "H -7.88 -4.62 15.96", "O -2.66 -4.97 11.61", "C -3.12 -4.55 12.78", "O -3.57 -3.42 12.98", "C -3.03 -5.61 13.86", "C -3.75 -5.26 15.15", "C -3.72 -6.40 16.18", "C -4.48 -6.06 17.46", "H -1.95 -5.80 14.04", "H -3.42 -6.56 13.43", "H -3.32 -4.35 15.59", "H -4.80 -5.01 14.92", "H -4.15 -7.31 15.72", "H -2.67 -6.65 16.42", "H -4.46 -6.89 18.18", "H -4.04 -5.17 17.95", "H -5.54 -5.83 17.24", "H -1.23 -0.95 10.86", "H -3.97 -2.48 10.91"]}, "run_times": ["rev-vdW-DF2 relaxation of a molecule in VASP, with the learned potential PET-MAD-S choosing the steps, 2 runs (17 atoms): 191 to 204 s each on 32 vCPUs (AMD EPYC).", "single points of a molecule in VASP, in rev-vdW-DF2, optB88-vdW, BEEF-vdW (17 atoms): 233 s on 32 vCPUs (AMD EPYC).", "single points of a molecule in VASP, in r²SCAN+rVV10 (17 atoms): 247 s on 32 vCPUs (Intel Xeon).", "search over packings with the learned potential PET-MAD-S and D3, 12 runs (70 to 114 atoms): 606 to 1,272 s each on 32 vCPUs (AMD EPYC, Intel Xeon).", "rev-vdW-DF2 relaxation in VASP, with the learned potential PET-MAD-S choosing the steps, 9 runs (80 to 114 atoms): 291 to 574 s each on 32 vCPUs (AMD EPYC, Intel Xeon).", "rev-vdW-DF2 relaxation in VASP, with the learned potential PET-MAD-S choosing the steps, 9 runs (32 to 49 atoms): 241 to 737 s each on 16 vCPUs (AMD EPYC, Intel Xeon).", "single points in VASP, in rev-vdW-DF2, optB88-vdW, BEEF-vdW, 3 runs (80 to 114 atoms): 316 to 595 s each on 32 vCPUs (AMD EPYC).", "single points in VASP, in r²SCAN+rVV10, 6 runs (32 to 114 atoms): 230 to 1,180 s each on 32 vCPUs (AMD EPYC, Intel Xeon).", "single points in VASP, in rev-vdW-DF2, with spin, 2 runs (82 to 114 atoms): 293 to 522 s each on 32 vCPUs (AMD EPYC, Intel Xeon).", "single points in VASP, in rev-vdW-DF2, optB88-vdW, BEEF-vdW, 3 runs (32 to 49 atoms): 305 to 432 s each on 16 vCPUs (AMD EPYC).", "search over packings with the learned potential PET-MAD-S and D3, 6 runs (43 to 49 atoms): 209 to 336 s each on 16 vCPUs (AMD EPYC, Intel Xeon).", "single points in VASP, in rev-vdW-DF2, with spin (49 atoms): 387 s on 16 vCPUs (AMD EPYC)."]}